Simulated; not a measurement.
{"material": "R-3m RbLaSe₂(11-20) on P-3m1 ThCu₂P₂(10-11)", "family": "junctions of semiconductors and insulators", "design": {"substrate": "ThCu2P2", "film": "RbLaSe2", "fit": 1}, "method": "One abrupt interface between two stoichiometric slabs in vacuum, at 0 K, with the film strained to the substrate. Indices are on the axes of each space group's standard setting. Each crystal was relaxed beforehand in r²SCAN+rVV10 in VASP. The learned potential PET-MAD ranked its faces and endings, and with D3 chose the arrangement, and but for magnetic metals and some other magnets set the film's thinning and inner displacements and each slab's far face, which DFT holds as they are. r²SCAN+rVV10 in our DFT code (PAW, 480 eV, dipole correction) relaxed up to 6 Å on each side of the interface, and the same atoms of each slab alone, for up to three pairs of endings. The values are those of the pair with the highest work of separation less the cost of its two cuts, which is the potential's less what the bare slabs gain in DFT. Band edges are those of the unstrained bulk crystals in HSE06, plus any spin–orbit shift from r²SCAN in VASP, lined up by the atoms' potentials in each slab's middle, and followed to the interface along any field there.", "check_against_measurements": {"summary": "The valence offsets were compared with published measurements on 103 pairs, whatever face was measured, and the conduction offsets on 40, many of them derived from measured gaps. They were 0.91 and 0.93 eV off (root mean square). Half of the valence offsets were within 0.38 eV, but 19 missed by over 1 eV, and the worst by 3.9 eV. Sorted afterwards, those with a face that is said to be made neutral by a partly filled plane, or with a warning of a field, did no better than predicting no change, and those with a gap of over 6 eV were about 1.2 eV off. The work and the dipole are unchecked. About a fifth of the library was added after this comparison: most of its magnets, ordered alloys and semimetals, every crystal of over 24 atoms, and those with Pr, Nd or a noble gas.", "properties": {"valence offset": {"bar": "missed, with a mean error in a change of 0.92 eV, against a bar of 0.35 and 1.76 for predicting no change", "least_change_taken_as_resolved": "0.95 eV"}, "conduction offset": {"bar": "missed, with a mean error in a change of 0.70 eV, against a bar of 0.35 and 1.42 for predicting no change", "least_change_taken_as_resolved": "0.95 eV"}}}, "known_limit": "Our DFT code often warns that a k-mesh, which is shifted off Γ, lacks the crystal's symmetry. For 107 bulk crystals with that warning, the HSE06 gaps were within 0.1 eV of VASP's. Its effect on the slabs is untested.", "warnings": ["Nothing tests how far the two crystals would react in time, or whether this interface could be grown. Other faces, endings or oxygen contents can give very different values."], "substrate": {"formula": "ThCu2P2", "space_group": "P-3m1", "lattice_lengths_A": [3.998, 3.998, 6.475], "face": "(10-11)", "cells_in_the_ending": 1, "outer_planes_before_relaxing": "Cu, ThP at 0.8 Å, P at 1.1 Å, Cu at 1.8 Å", "on_the_relaxed_bare_face": "each element's outermost atom lies at a depth of 0.0 Å for P, 0.1 Å for Cu and 0.2 Å for Th", "hse06_gap_eV": 0.35, "r2scan_rvv10_gap_without_spin_orbit_coupling_eV": 0.2, "spin_orbit_coupling_included": true, "bare_ionisation_energy_eV": 4.14, "bare_electron_affinity_eV": 3.79}, "film": {"formula": "RbLaSe2", "space_group": "R-3m", "lattice_lengths_A": [4.443, 4.443, 23.658], "face": "(11-20)", "cells_in_the_ending": 1, "outer_planes_before_relaxing": "RbLaSe₂, RbLaSe₂ at 2.2 Å", "on_the_relaxed_bare_face": "each element's outermost atom lies at a depth of 0.0 Å for Rb, 0.2 Å for Se and 0.5 Å for La", "note": "The lattice lengths are the unstrained crystal's, and the bare levels the strained film's.", "hse06_gap_eV": 2.87, "r2scan_rvv10_gap_without_spin_orbit_coupling_eV": 2.58, "spin_orbit_coupling_included": true, "bare_ionisation_energy_eV": 4.9, "bare_electron_affinity_eV": 2.03}, "fit": "1 cell of RbLaSe₂(11-20) on 2 of ThCu₂P₂(10-11), with [1-100] along [2-1-1-3], in 58.7 Å² and 116 atoms; the film is strained by +1.2% and −4.4% in the plane and +0.6% along its normal", "values": {"valence_offset_eV": -1.64, "conduction_offset_eV": 0.88, "work_of_separation_J_per_m2": 0.82, "shortest_distance_across_A": 2.54, "interface_dipole_eV": -0.88, "alignment": "straddling (type I), with the lower conduction edge in ThCu₂P₂ and the higher valence edge in ThCu₂P₂"}, "standard_errors": {}, "definitions": {"valence_offset_eV": "The film's valence edge less the substrate's.", "conduction_offset_eV": "The film's conduction edge less the substrate's.", "work_of_separation_J_per_m2": "The energy to part the interface into two relaxed slabs, with the film still strained.", "shortest_distance_across_A": "The shortest distance between an atom of the substrate and one of the film.", "interface_dipole_eV": "How far joining raises the film's levels against the substrate's, from where a common vacuum level puts them."}, "search": ["the learned potential PET-MAD, with D3's dispersion, relaxed 32 placings, and has a work of separation of 0.97 J/m² for this one", "ThCu₂P₂ ends, before relaxing and in one cell of its face, in Cu, ThP at 0.8 Å, P at 1.1 Å, Cu at 1.8 Å", "RbLaSe₂ ends, before relaxing and in one cell of its face, in RbLaSe₂, RbLaSe₂ at 2.2 Å"], "other_endings": [], "bonding": "shortest distance across 2.54 Å (Se–Cu, the film's atom first); contacts within 1.17 times their covalent radii and 0.7 Å of both atoms' shortest: Se–Cu 1.7 per nm² at 2.54 Å, Se–Th 1.7 per nm² at 2.95 Å, La–P 1.7 per nm² at 3.02 Å, Rb–P 1.7 per nm² at 3.36 Å, Rb–Cu 1.7 per nm² at 3.71 Å, Rb–Th 1.7 per nm² at 4.05 Å", "structure": {"cell_A": [[1.999, 7.343, 0.0], [-7.996, 0.0, 0.0], [0.0, 0.0, 56.0]], "symbols": "Cu P Th P Cu Cu P Th P Cu Cu P Th P Cu Cu P Th P Cu Cu P Th P Cu Cu P Th P Cu Cu P Th P Cu Cu P Th P Cu Cu P Th P Cu Cu P Th P Cu Cu P Th P Cu Cu P Th P Cu Cu P Th P Cu Cu P Th P Cu Cu P Th P Cu Cu P Th P Cu Rb La Se Se Rb La Se Se Rb La Se Se Rb La Se Se Rb La Se Se Rb La Se Se Rb La Se Se Rb La Se Se Rb La Se Se", "substrate_atoms": 80, "positions_from_the_learned_potential_A": [[-2.0, 0.14, 6.82], [-4.0, 1.21, 6.67], [-2.0, 3.19, 6.91], [-4.0, 5.23, 7.08], [-2.0, 6.33, 7.89], [-4.0, 1.77, 9.03], [-2.0, 2.85, 9.71], [-4.0, 4.92, 9.95], [-2.0, 6.98, 10.15], [-2.0, 0.72, 10.86], [-2.0, 3.35, 12.06], [-4.0, 4.44, 12.79], [-2.0, 6.52, 12.99], [-2.0, 1.26, 13.18], [-4.0, 2.35, 13.91], [-4.0, 4.99, 15.11], [-2.0, 6.07, 15.84], [-2.0, 0.81, 16.04], [-4.0, 2.89, 16.23], [-2.0, 3.98, 16.96], [-2.0, 6.62, 18.17], [-2.0, 0.36, 18.9], [-4.0, 2.45, 19.09], [-2.0, 4.53, 19.29], [-4.0, 5.61, 20.02], [-2.0, 0.91, 21.22], [-4.0, 2.0, 21.95], [-2.0, 4.08, 22.14], [-4.0, 6.16, 22.34], [-2.0, 7.25, 23.07], [-4.0, 2.53, 24.26], [-1.99, 3.62, 25.0], [-3.99, 5.67, 25.19], [-4.01, 0.38, 25.42], [-2.06, 1.49, 26.11], [-1.91, 4.24, 27.3], [-4.03, 5.32, 28.02], [-2.02, 7.31, 28.38], [-1.99, 2.03, 28.48], [-4.0, 3.05, 28.22], [-6.0, 0.14, 6.82], [-0.0, 1.21, 6.67], [-6.0, 3.19, 6.91], [-0.0, 5.23, 7.08], [-6.0, 6.33, 7.89], [0.0, 1.77, 9.03], [-6.0, 2.85, 9.71], [-0.0, 4.92, 9.95], [-6.0, 6.98, 10.15], [-6.0, 0.72, 10.86], [-6.0, 3.35, 12.06], [0.0, 4.44, 12.79], [-6.0, 6.52, 12.99], [-6.0, 1.26, 13.18], [0.0, 2.35, 13.91], [-0.0, 4.99, 15.11], [-6.0, 6.07, 15.84], [-6.0, 0.81, 16.04], [-0.0, 2.89, 16.23], [-6.0, 3.98, 16.96], [-6.0, 6.62, 18.17], [-6.0, 0.36, 18.9], [0.0, 2.45, 19.09], [-6.0, 4.53, 19.29], [0.0, 5.61, 20.02], [-6.0, 0.91, 21.22], [0.0, 2.0, 21.95], [-6.0, 4.08, 22.14], [-0.0, 6.16, 22.34], [-6.0, 7.25, 23.07], [0.01, 2.58, 24.24], [-6.0, 3.63, 24.97], [-0.01, 5.7, 25.19], [-0.01, 0.45, 25.36], [-5.96, 1.49, 26.08], [-6.07, 4.2, 27.26], [0.04, 5.34, 28.04], [0.01, 0.08, 28.07], [-6.0, 2.01, 28.43], [0.03, 3.16, 28.96], [-4.91, 5.35, 49.33], [-1.91, 1.68, 48.81], [-2.03, 7.15, 49.11], [0.21, 3.55, 49.11], [-5.91, 1.68, 46.91], [-0.91, 5.35, 47.03], [-3.15, 3.4, 46.88], [1.33, 7.31, 46.88], [-4.91, 5.35, 44.65], [-1.91, 1.68, 44.65], [-2.1, 7.02, 44.65], [0.28, 3.68, 44.65], [-5.91, 1.68, 42.41], [-0.91, 5.35, 42.41], [-3.1, 3.35, 42.41], [-0.72, 0.01, 42.41], [-4.91, 5.35, 40.18], [-1.91, 1.68, 40.18], [-2.1, 7.02, 40.18], [0.28, 3.68, 40.18], [-5.91, 1.68, 37.94], [-0.91, 5.35, 37.94], [-3.1, 3.35, 37.94], [-0.72, 0.01, 37.94], [-4.92, 5.37, 35.75], [-1.91, 1.68, 35.77], [-2.1, 7.03, 35.72], [0.28, 3.67, 35.72], [-5.91, 1.63, 33.48], [-0.9, 5.35, 33.49], [-3.15, 3.4, 33.56], [1.29, 7.33, 33.46], [-4.92, 5.13, 31.24], [-1.92, 1.78, 31.47], [-2.09, 7.06, 31.27], [0.25, 3.6, 31.43]], "relaxed_positions_A": [[-2.0, 0.14, 6.82], [-4.0, 1.21, 6.67], [-2.0, 3.19, 6.91], [-4.0, 5.23, 7.08], [-2.0, 6.33, 7.89], [-4.0, 1.77, 9.03], [-2.0, 2.85, 9.71], [-4.0, 4.92, 9.95], [-2.0, 6.98, 10.15], [-2.0, 0.72, 10.86], [-2.0, 3.35, 12.06], [-4.0, 4.44, 12.79], [-2.0, 6.52, 12.99], [-2.0, 1.26, 13.18], [-4.0, 2.35, 13.91], [-4.0, 4.99, 15.11], [-2.0, 6.07, 15.84], [-2.0, 0.81, 16.04], [-4.0, 2.89, 16.23], [-2.0, 3.98, 16.96], [-2.0, 6.62, 18.17], [-2.0, 0.36, 18.9], [-4.0, 2.45, 19.09], [-2.0, 4.53, 19.29], [-4.0, 5.61, 20.02], [-2.0, 0.91, 21.22], [-4.0, 2.0, 21.95], [-2.0, 4.08, 22.14], [-4.0, 6.16, 22.34], [-2.0, 7.25, 23.07], [-4.0, 2.52, 24.29], [-1.99, 3.61, 25.02], [-3.98, 5.68, 25.19], [-4.0, 0.41, 25.41], [-2.04, 1.51, 26.1], [-1.93, 4.21, 27.36], [-4.02, 5.31, 28.04], [-2.01, 7.32, 28.39], [-1.98, 2.04, 28.47], [-4.0, 3.05, 28.34], [-6.0, 0.14, 6.82], [-0.0, 1.21, 6.67], [-6.0, 3.19, 6.91], [-0.0, 5.23, 7.08], [-6.0, 6.33, 7.89], [0.0, 1.77, 9.03], [-6.0, 2.85, 9.71], [-0.0, 4.92, 9.95], [-6.0, 6.98, 10.15], [-6.0, 0.72, 10.86], [-6.0, 3.35, 12.06], [0.0, 4.44, 12.79], [-6.0, 6.52, 12.99], [-6.0, 1.26, 13.18], [0.0, 2.35, 13.91], [0.0, 4.99, 15.11], [-6.0, 6.07, 15.84], [-6.0, 0.81, 16.04], [0.0, 2.89, 16.23], [-6.0, 3.98, 16.96], [-6.0, 6.62, 18.17], [-6.0, 0.36, 18.9], [0.0, 2.45, 19.09], [-6.0, 4.53, 19.29], [0.0, 5.61, 20.02], [-6.0, 0.91, 21.22], [0.0, 2.0, 21.95], [-6.0, 4.08, 22.14], [0.0, 6.16, 22.34], [-6.0, 7.25, 23.07], [0.01, 2.56, 24.26], [-6.0, 3.62, 24.99], [-0.01, 5.69, 25.2], [0.0, 0.46, 25.37], [-5.96, 1.51, 26.09], [-6.05, 4.19, 27.32], [0.04, 5.34, 28.07], [0.01, 0.07, 28.1], [-6.01, 2.02, 28.43], [0.01, 3.15, 28.96], [-4.92, 5.36, 49.37], [-1.91, 1.69, 48.85], [-2.04, 7.16, 49.16], [0.21, 3.56, 49.15], [-5.91, 1.69, 46.95], [-0.91, 5.36, 47.07], [-3.15, 3.41, 46.92], [1.33, 7.32, 46.92], [-4.91, 5.36, 44.69], [-1.91, 1.69, 44.69], [-2.1, 7.03, 44.69], [0.27, 3.69, 44.69], [-5.91, 1.69, 42.46], [-0.92, 5.36, 42.46], [-3.1, 3.36, 42.46], [-0.73, 0.02, 42.46], [-4.91, 5.36, 40.22], [-1.91, 1.69, 40.22], [-2.1, 7.03, 40.22], [0.27, 3.69, 40.22], [-5.91, 1.69, 37.99], [-0.92, 5.36, 37.99], [-3.1, 3.36, 37.99], [-0.73, 0.02, 37.99], [-4.93, 5.38, 35.77], [-1.91, 1.69, 35.79], [-2.11, 7.04, 35.77], [0.28, 3.68, 35.76], [-5.93, 1.65, 33.51], [-0.92, 5.37, 33.5], [-3.18, 3.41, 33.59], [1.28, 7.35, 33.47], [-4.92, 5.13, 31.27], [-1.96, 1.8, 31.48], [-2.11, 7.08, 31.32], [0.23, 3.61, 31.45]], "largest_force_eV_per_A": 0.073}, "run_times": ["structure search with the learned potential PET-MAD and D3 (116 atoms): 172 s on 16 vCPUs (AMD EPYC).", "r²SCAN+rVV10 potentials and edges of a bulk crystal in our DFT code, 2 runs (4 to 5 atoms): 5 to 8 s each on 16 vCPUs (AMD EPYC).", "HSE06 band edges of a bulk crystal in our DFT code, 2 runs (4 to 5 atoms): 10 to 13 s each on 16 vCPUs (AMD EPYC, Intel Xeon).", "r²SCAN+rVV10 relaxation of a slab in our DFT code, 3 runs (36 to 116 atoms): 38 to 191 s each on 16 vCPUs (AMD EPYC).", "r²SCAN+rVV10 single point of a slab in our DFT code, 3 runs (36 to 116 atoms): 39 to 234 s each on 16 vCPUs (AMD EPYC, Intel Xeon)."]}